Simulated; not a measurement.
{"formula": "TlLaCr2O8", "space_group": "P4/nnc", "property": "Bader charges", "method": {"name": "r²SCAN, with Bader's analysis of the density", "program": "our DFT code", "known_error": "In our tests on over 100 crystals, our DFT code's and VASP's mean charges of an element differed by 0.01 e in the median, and by about 0.3 e at most, in perchlorates, where our DFT code's match a calculation with all the electrons."}, "notes": ["A Bader charge is not an oxidation state: in a salt it's usually smaller, and in an alloy it also counts how the atoms share the space.", "Our own script averages the atoms' charges, and gives any maximum of the density on a bond between two like atoms of a non-metal or metalloid to those atoms.", "The values leave out spin–orbit coupling.", "The remaining notes are on the crystal's structure and ground state.", "In a chromate or an alkali metal's vanadate, the gap in r²SCAN can be too wide, as four were by 15 to 23% in our tests."], "values": {"mean_charges_e": {"Tl": 0.86, "La": 2.31, "Cr": 2.21, "O": -0.95}, "mean_basin_volumes_Å3": {"Tl": 30.3, "La": 18.0, "Cr": 7.0, "O": 15.2}}, "structure": {"origin_choice": 2, "cell": {"a": 6.32, "c": 9.207}, "sites": [["Tl", "2a", 0.25, 0.25, 0.25], ["La", "2b", 0.25, 0.25, 0.75], ["Cr", "4d", 0.25, 0.75, 0], ["O", "16k", 0.0666, 0.6466, 0.1043]], "relaxed_in": "r²SCAN", "starting_structure": "a guess, made by putting other elements into another crystal's structure, and relaxing or resizing it with learned potentials"}, "ground_state": {"method": "r²SCAN", "program": "our DFT code", "energy_above_hull_meV_per_atom": 0, "magnetic_order": "none"}, "run_times": {"this_property": ["Our DFT code, r²SCAN single point with Bader charges (24 atoms, 100 k-points): 40 s on 4 vCPUs (Intel Xeon)."]}}